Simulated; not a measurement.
{"material": "P4/mmm TiAlN₂(001) [rock salt (100)] on F-43m ZnSe(110)", "family": "metals on semiconductors and insulators", "design": {"substrate": "ZnSe", "film": "TiAlN2", "fit": 1}, "method": "One abrupt interface between two stoichiometric slabs in vacuum, at 0 K, with the film strained to the substrate. Indices are on the axes of each space group's standard setting. Each crystal was relaxed beforehand in r²SCAN+rVV10 in VASP. The learned potential PET-MAD ranked its faces and endings, and with D3 chose the arrangement, and but for magnetic metals and some other magnets set the film's thinning and inner displacements and each slab's far face, which DFT holds as they are. r²SCAN+rVV10 in our DFT code (PAW, 480 eV, dipole correction) relaxed up to 6 Å on each side of the interface, and the same atoms of each slab alone, for up to three pairs of endings. The values are those of the pair with the highest work of separation less the cost of its two cuts, which is the potential's less what the bare slabs gain in DFT. Band edges are those of the unstrained bulk crystals in HSE06, plus any spin–orbit shift from r²SCAN in VASP, lined up by the atoms' potentials in each slab's middle, and followed to the interface along any field there.", "check_against_measurements": {"summary": "The barriers were compared with published measurements on 249 pairs, whatever face was measured and with a pair's two barriers related by its measured gap, and were 0.45 eV off for electrons and 0.53 for holes (root mean square), with the largest misses on wide gaps. Their differences between two substrates under one metal beat predicting none, though for electrons only narrowly without the gaps of over 5 eV, but those between two metals on one substrate didn't: they were 0.44 eV off against 0.38, though 70% of those measured at 0.2 eV or more had the right sign. The works were compared with those of 62 pairs, mostly from liquid drops on ceramics or glass and then raised by 28% (the median by which the solid metals' calculated surface energies exceed their liquids' measured surface tensions), and were 0.76 J/m² too high on average, most of all on nitrides, SiC and diamond, and their differences were worse than predicting none (1.04 against 0.54 J/m²). The dipole is unchecked. Where two metals' barriers were calculated to differ by 0.65 eV or more, the measured difference was typically a third of that, so a ranking of metals is the calculation's, and may not hold in real contacts. The 25 electron barriers that were calculated at 0.6 eV or less, with 1.5 eV or more for holes, were 0.5 eV too low on average. About a fifth of the library was added after this comparison: most of its magnets, ordered alloys and semimetals, every crystal of over 24 atoms, and those with Pr, Nd or a noble gas. Eleven electron barriers with those metals, seven of them Cr's, were then 0.77 eV off, or 0.43 without Cr on BN, which was 2.2 eV too low. Three more were stopped unfinished.", "properties": {"electron barrier": {"bar": "missed, with an error in a change of substrate of 0.63 eV, against a bar of 0.40 and 1.31 for predicting no change", "least_change_taken_as_resolved": "0.65 eV"}, "hole barrier": {"bar": "missed, with an error in a change of substrate of 0.80 eV, against a bar of 0.40 and 1.71 for predicting no change", "least_change_taken_as_resolved": "0.8 eV"}}, "failed": {"a barrier's change between two metals on one substrate": "an error of 0.44 eV, against a bar of 0.40 and 0.38 for predicting no change", "work of separation": "an error in a change of 1.04 J/m², against a bar of 0.45 and 0.54 for predicting no change"}}, "known_limit": "Against measurements of liquid metals on crystals with a gap, this method's works of separation did worse than predicting no change. They are those of ideal, clean faces, and can be many times the measured ones, above all on diamond, SiC and nitrides. Our DFT code often warns that a k-mesh, which is shifted off Γ, lacks the crystal's symmetry. For 107 bulk crystals with that warning, the HSE06 gaps were within 0.1 eV of VASP's. Its effect on the slabs is untested.", "warnings": ["Under this face, TiAlN₂'s ordered cell has planes with unlike shares of Al and Ti, where a random alloy's are alike. So its bare levels and the values belong to this ordering and ending, and needn't be the alloy's.", "TiAlN₂ is a small ordered cell, which stands for a crystal whose mixed atoms are usually disordered.", "Nothing tests how far the two crystals would react in time, or whether this interface could be grown. Other faces, endings or oxygen contents can give very different values."], "caution": "Some of these results are doubtful; see the notes after them.", "substrate": {"formula": "ZnSe", "space_group": "F-43m", "lattice_lengths_A": [5.645, 5.645, 5.645], "face": "(110)", "cells_in_the_ending": 1, "outer_planes_before_relaxing": "ZnSe, ZnSe at 2.0 Å", "on_the_relaxed_bare_face": "each element's outermost atom lies at a depth of 0.0 Å for Se and 0.6 Å for Zn", "hse06_gap_eV": 2.34, "r2scan_rvv10_gap_without_spin_orbit_coupling_eV": 1.87, "spin_orbit_coupling_included": true, "bare_ionisation_energy_eV": 6.18, "bare_electron_affinity_eV": 3.83}, "film": {"formula": "TiAlN2", "space_group": "P4/mmm", "lattice_lengths_A": [2.923, 2.923, 4.207], "face": "(001)", "cells_in_the_ending": 1, "outer_planes_before_relaxing": "TiN, AlN at 2.1 Å", "on_the_relaxed_bare_face": "each element's outermost atom lies at a depth of 0.0 Å for N, 0.0 Å for Ti and 2.1 Å for Al", "note": "The lattice lengths are the unstrained crystal's, and the bare levels the strained film's.", "bare_work_function_eV": 1.67}, "fit": "8 cells of TiAlN₂(001) on 3 of ZnSe(110), with [100] along [001], in 67.6 Å² and 156 atoms; the film is strained by +2.4% and −3.5% in the plane and +0.6% along its normal", "values": {"electron_barrier_eV": 0.09, "hole_barrier_eV": 2.25, "work_of_separation_J_per_m2": 0.92, "shortest_distance_across_A": 2.63, "interface_dipole_eV": -2.25}, "standard_errors": {"electron_barrier_eV": 0.2, "hole_barrier_eV": 0.2, "interface_dipole_eV": 0.2}, "definitions": {"electron_barrier_eV": "The substrate's conduction edge less the Fermi level.", "hole_barrier_eV": "The Fermi level less the substrate's valence edge.", "work_of_separation_J_per_m2": "The energy to part the interface into two relaxed slabs, with the film still strained.", "shortest_distance_across_A": "The shortest distance between an atom of the substrate and one of the film.", "interface_dipole_eV": "How far joining raises the film's levels against the substrate's, from where a common vacuum level puts them.", "standard_errors": "Rough allowances for tied endings, a field in a slab, charge in r²SCAN's bands or a semimetal's gap on the k-mesh. They aren't statistical, and leave out the method's own error."}, "search": ["the learned potential PET-MAD, with D3's dispersion, relaxed 32 placings of 2 pairs of endings, and has a work of separation of 0.98 J/m² for this one", "ZnSe ends, before relaxing and in one cell of its face, in ZnSe, ZnSe at 2.0 Å", "TiAlN₂ ends, before relaxing and in one cell of its face, in TiN, AlN at 2.1 Å", "TiAlN₂'s indices are on its ordered cell's axes, and its (001) is the (100) face of its parent rock salt"], "other_endings": ["in the same DFT with TiAlN₂ ending in AlN, TiN at 2.1 Å, which ranks 0.28 J/m² behind: electron barrier 0.16 eV, hole barrier 2.18 eV, dipole −1.40 eV and work of separation 0.65 J/m², with a bare work function of 2.60 eV for TiAlN₂ and Al–Zn nearest across (its joined cell's furthest atom, of Zn, moved 0.61 Å; less sure, for charge in r²SCAN's own bands)"], "bonding": "shortest distance across 2.63 Å (Ti–Zn, the film's atom first); contacts within 1.17 times their covalent radii and 0.7 Å of both atoms' shortest: Ti–Zn 3.0 per nm² at 2.63–3.20 Å, Ti–Se 4.4 per nm² at 2.74–2.82 Å", "structure": {"cell_A": [[0.0, 5.645, 0.0], [-11.974, 0.0, 0.0], [0.0, 0.0, 44.8]], "symbols": "Zn Se Zn Se Zn Se Zn Se Zn Se Zn Se Zn Se Zn Se Zn Se Zn Se Zn Se Zn Se Zn Se Zn Se Zn Se Zn Se Zn Se Zn Se Zn Se Zn Se Zn Se Zn Se Zn Se Zn Se Zn Se Zn Se Zn Se Zn Se Zn Se Zn Se Al N Ti N Al N Ti N Al N Ti N Al N Ti N Al N Ti N Al N Ti N Al N Ti N Al N Ti N Al N Ti N Al N Ti N Al N Ti N Al N Ti N Al N Ti N Al N Ti N Al N Ti N Al N Ti N Al N Ti N Al N Ti N Al N Ti N Al N Ti N Al N Ti N Al N Ti N Al N Ti N Al N Ti N", "substrate_atoms": 60, "positions_from_the_learned_potential_A": [[-5.99, 3.24, 7.32], [-3.99, 4.36, 6.68], [-7.98, 5.63, 8.75], [-5.99, 1.41, 8.85], [-5.99, 2.83, 10.85], [-7.98, 4.25, 10.81], [-7.98, 0.0, 12.82], [-5.99, 1.41, 12.82], [-5.99, 2.82, 14.82], [-7.98, 4.23, 14.82], [-7.98, 0.0, 16.81], [-5.99, 1.41, 16.81], [-5.99, 2.82, 18.81], [-7.98, 4.23, 18.81], [-7.96, 0.03, 20.74], [-5.97, 1.43, 20.85], [-5.93, 2.83, 22.84], [-7.97, 4.19, 22.72], [-7.98, 0.31, 24.26], [-6.08, 1.51, 24.89], [-2.0, 3.24, 7.32], [-0.0, 4.36, 6.68], [-3.99, 5.63, 8.75], [-2.0, 1.41, 8.85], [-1.99, 2.83, 10.85], [-3.99, 4.25, 10.81], [-3.99, 0.0, 12.82], [-2.0, 1.41, 12.82], [-2.0, 2.82, 14.82], [-3.99, 4.23, 14.82], [-3.99, 0.0, 16.81], [-2.0, 1.41, 16.81], [-2.0, 2.82, 18.81], [-3.99, 4.23, 18.81], [-3.99, 5.63, 20.8], [-2.02, 1.43, 20.85], [-2.05, 2.83, 22.84], [-3.99, 4.29, 22.87], [-3.99, 5.41, 25.11], [-1.89, 1.51, 24.89], [-9.98, 3.24, 7.32], [-7.99, 4.36, 6.68], [-11.97, 5.63, 8.75], [-9.98, 1.41, 8.85], [-9.98, 2.83, 10.85], [-11.97, 4.25, 10.81], [0.0, 0.0, 12.82], [-9.98, 1.41, 12.82], [-9.98, 2.82, 14.82], [0.0, 4.23, 14.82], [0.0, 0.0, 16.81], [-9.98, 1.41, 16.81], [-9.98, 2.82, 18.81], [0.0, 4.23, 18.81], [-0.02, 0.03, 20.74], [-9.98, 1.4, 20.81], [-9.98, 2.86, 22.75], [-0.01, 4.19, 22.72], [-11.97, 0.31, 24.26], [-9.97, 1.47, 24.8], [-8.48, 0.27, 38.03], [-6.99, 1.68, 38.12], [-6.98, 1.68, 35.95], [-8.48, 0.27, 35.95], [-8.48, 0.27, 33.86], [-6.98, 1.68, 33.86], [-6.99, 1.68, 31.77], [-8.48, 0.27, 31.78], [-8.48, 0.29, 29.66], [-6.99, 1.69, 29.69], [-6.96, 1.69, 27.56], [-8.47, 0.27, 27.64], [-5.49, 0.27, 38.03], [-3.99, 1.68, 38.12], [-3.99, 1.68, 35.95], [-5.49, 0.27, 35.95], [-5.49, 0.27, 33.86], [-3.99, 1.68, 33.86], [-3.99, 1.68, 31.78], [-5.49, 0.27, 31.79], [-5.48, 0.28, 29.71], [-3.99, 1.68, 29.7], [-3.99, 1.65, 27.6], [-5.5, 0.26, 27.76], [-2.49, 0.27, 38.03], [-1.0, 1.68, 38.12], [-1.0, 1.68, 35.95], [-2.49, 0.27, 35.95], [-2.49, 0.27, 33.86], [-1.0, 1.68, 33.86], [-0.99, 1.68, 31.77], [-2.49, 0.27, 31.79], [-2.5, 0.28, 29.71], [-0.99, 1.69, 29.69], [-1.03, 1.69, 27.56], [-2.48, 0.26, 27.76], [-11.47, 0.27, 38.03], [-9.98, 1.68, 38.12], [-9.98, 1.68, 35.95], [-11.47, 0.27, 35.95], [-11.47, 0.27, 33.86], [-9.98, 1.68, 33.86], [-9.98, 1.68, 31.77], [-11.47, 0.27, 31.78], [-11.48, 0.29, 29.66], [-9.98, 1.69, 29.67], [-9.98, 1.69, 27.55], [-11.49, 0.27, 27.64], [-8.48, 3.1, 38.03], [-6.99, 4.51, 38.12], [-6.98, 4.51, 35.95], [-8.48, 3.09, 35.95], [-8.48, 3.09, 33.86], [-6.98, 4.51, 33.86], [-6.99, 4.5, 31.78], [-8.48, 3.09, 31.78], [-8.48, 3.08, 29.66], [-7.0, 4.5, 29.71], [-6.97, 4.51, 27.69], [-8.47, 3.1, 27.63], [-5.49, 3.1, 38.03], [-3.99, 4.51, 38.12], [-3.99, 4.51, 35.95], [-5.49, 3.09, 35.95], [-5.49, 3.09, 33.86], [-3.99, 4.51, 33.86], [-3.99, 4.5, 31.78], [-5.49, 3.09, 31.79], [-5.48, 3.09, 29.69], [-3.99, 4.5, 29.74], [-3.99, 4.49, 27.63], [-5.47, 3.1, 27.7], [-2.49, 3.1, 38.03], [-1.0, 4.51, 38.12], [-1.0, 4.51, 35.95], [-2.49, 3.09, 35.95], [-2.49, 3.09, 33.86], [-1.0, 4.51, 33.86], [-0.99, 4.5, 31.78], [-2.49, 3.09, 31.79], [-2.5, 3.09, 29.69], [-0.98, 4.5, 29.71], [-1.01, 4.51, 27.69], [-2.51, 3.1, 27.7], [-11.47, 3.1, 38.03], [-9.98, 4.51, 38.12], [-9.98, 4.51, 35.95], [-11.47, 3.09, 35.95], [-11.47, 3.09, 33.86], [-9.98, 4.51, 33.86], [-9.98, 4.51, 31.77], [-11.47, 3.09, 31.78], [-11.48, 3.08, 29.66], [-9.98, 4.51, 29.68], [-9.98, 4.51, 27.66], [-11.49, 3.1, 27.63]], "relaxed_positions_A": [[-5.99, 3.24, 7.32], [-3.99, 4.36, 6.68], [-7.98, 5.63, 8.75], [-5.99, 1.41, 8.85], [-5.99, 2.83, 10.85], [-7.98, 4.25, 10.81], [-7.98, 0.0, 12.82], [-5.99, 1.41, 12.82], [-5.99, 2.82, 14.82], [-7.98, 4.23, 14.82], [-7.98, 0.0, 16.81], [-5.99, 1.41, 16.81], [-5.99, 2.82, 18.81], [-7.98, 4.23, 18.81], [-7.96, 0.03, 20.76], [-5.98, 1.44, 20.83], [-5.91, 2.83, 22.87], [-7.96, 4.21, 22.74], [-7.95, 0.36, 24.27], [-6.02, 1.51, 24.91], [-2.0, 3.24, 7.32], [-0.0, 4.36, 6.68], [-3.99, 5.63, 8.75], [-2.0, 1.41, 8.85], [-1.99, 2.83, 10.85], [-3.99, 4.25, 10.81], [-3.99, 0.0, 12.82], [-2.0, 1.41, 12.82], [-2.0, 2.82, 14.82], [-3.99, 4.23, 14.82], [-3.99, 0.0, 16.81], [-2.0, 1.41, 16.81], [-2.0, 2.82, 18.81], [-3.99, 4.23, 18.81], [-3.99, 5.65, 20.8], [-2.0, 1.44, 20.83], [-2.07, 2.83, 22.87], [-3.99, 4.29, 22.8], [-3.99, 5.32, 25.07], [-1.96, 1.51, 24.91], [-9.98, 3.24, 7.32], [-7.99, 4.36, 6.68], [-11.97, 5.63, 8.75], [-9.98, 1.41, 8.85], [-9.98, 2.83, 10.85], [-11.97, 4.25, 10.81], [0.0, 0.0, 12.82], [-9.98, 1.41, 12.82], [-9.98, 2.82, 14.82], [0.0, 4.23, 14.82], [0.0, 0.0, 16.81], [-9.98, 1.41, 16.81], [-9.98, 2.82, 18.81], [0.0, 4.23, 18.81], [-0.02, 0.03, 20.76], [-9.98, 1.42, 20.81], [-9.98, 2.87, 22.79], [-0.02, 4.21, 22.74], [-12.01, 0.36, 24.27], [-9.98, 1.48, 24.82], [-8.48, 0.27, 38.08], [-6.99, 1.68, 38.17], [-6.98, 1.68, 36.01], [-8.48, 0.27, 36.0], [-8.48, 0.27, 33.92], [-6.98, 1.68, 33.92], [-6.99, 1.69, 31.81], [-8.48, 0.27, 31.82], [-8.48, 0.29, 29.69], [-7.0, 1.69, 29.71], [-6.95, 1.68, 27.56], [-8.47, 0.26, 27.64], [-5.49, 0.27, 38.08], [-4.0, 1.68, 38.17], [-3.99, 1.68, 36.01], [-5.49, 0.27, 36.0], [-5.49, 0.27, 33.92], [-3.99, 1.68, 33.92], [-3.99, 1.69, 31.82], [-5.49, 0.27, 31.82], [-5.47, 0.27, 29.72], [-3.99, 1.68, 29.72], [-3.99, 1.65, 27.58], [-5.49, 0.26, 27.78], [-2.49, 0.27, 38.08], [-1.0, 1.68, 38.17], [-1.0, 1.68, 36.01], [-2.49, 0.27, 36.0], [-2.49, 0.27, 33.92], [-1.0, 1.68, 33.92], [-0.99, 1.69, 31.81], [-2.49, 0.27, 31.82], [-2.51, 0.27, 29.72], [-0.98, 1.69, 29.71], [-1.03, 1.68, 27.56], [-2.49, 0.26, 27.78], [-11.47, 0.27, 38.08], [-9.98, 1.68, 38.17], [-9.98, 1.68, 36.01], [-11.48, 0.27, 36.0], [-11.47, 0.27, 33.92], [-9.98, 1.68, 33.92], [-9.98, 1.68, 31.81], [-11.47, 0.27, 31.82], [-11.48, 0.29, 29.69], [-9.98, 1.68, 29.7], [-9.98, 1.69, 27.55], [-11.48, 0.26, 27.64], [-8.48, 3.1, 38.08], [-6.99, 4.51, 38.17], [-6.98, 4.5, 36.01], [-8.48, 3.09, 36.0], [-8.48, 3.09, 33.92], [-6.98, 4.5, 33.92], [-6.99, 4.5, 31.81], [-8.48, 3.09, 31.82], [-8.48, 3.07, 29.69], [-7.0, 4.5, 29.73], [-6.98, 4.5, 27.7], [-8.47, 3.1, 27.65], [-5.49, 3.1, 38.08], [-4.0, 4.51, 38.17], [-3.99, 4.5, 36.01], [-5.49, 3.09, 36.0], [-5.49, 3.09, 33.92], [-3.99, 4.5, 33.92], [-3.99, 4.5, 31.83], [-5.49, 3.09, 31.83], [-5.47, 3.09, 29.71], [-3.99, 4.5, 29.76], [-3.99, 4.49, 27.57], [-5.47, 3.1, 27.71], [-2.49, 3.1, 38.08], [-1.0, 4.51, 38.17], [-1.0, 4.5, 36.01], [-2.49, 3.09, 36.0], [-2.49, 3.09, 33.92], [-1.0, 4.5, 33.92], [-0.99, 4.5, 31.81], [-2.49, 3.09, 31.83], [-2.52, 3.09, 29.71], [-0.98, 4.5, 29.73], [-1.01, 4.5, 27.7], [-2.51, 3.1, 27.71], [-11.47, 3.1, 38.08], [-9.98, 4.51, 38.17], [-9.98, 4.5, 36.01], [-11.48, 3.09, 36.0], [-11.47, 3.09, 33.92], [-9.98, 4.5, 33.92], [-9.98, 4.5, 31.81], [-11.47, 3.09, 31.82], [-11.48, 3.07, 29.69], [-9.98, 4.5, 29.71], [-9.98, 4.51, 27.68], [-11.49, 3.1, 27.65]], "largest_force_eV_per_A": 0.02}, "notes_on_the_results": {"warnings": ["The Fermi level has reached r²SCAN's own conduction band, whose carriers hold it back, so the barriers are less sure. The edges are read just behind the relaxed atoms."]}, "run_times": ["structure search with the learned potential PET-MAD and D3 (156 atoms): 236 s on 16 vCPUs (AMD EPYC).", "r²SCAN+rVV10 potentials and edges of a bulk crystal in our DFT code (2 atoms): 5 s on 16 vCPUs (Intel Xeon).", "HSE06 band edges of a bulk crystal in our DFT code (2 atoms): 6 s on 16 vCPUs (AMD EPYC).", "r²SCAN+rVV10 relaxation of a slab in our DFT code, 5 runs (60 to 156 atoms): 34 to 1,967 s each on 16 vCPUs (AMD EPYC, Intel Xeon).", "r²SCAN+rVV10 single point of a slab in our DFT code, 5 runs (60 to 156 atoms): 38 to 671 s each on 16 vCPUs (AMD EPYC, Intel Xeon)."]}